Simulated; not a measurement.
{"material": "amorphous As₂₉Ge₁₂S₃₈.₉Se₂₀.₁", "family": "chalcogenide glasses", "design": {"Ge": 12, "As": 29, "Sb": 0, "Si": 0, "Ga": 0, "chalcogens": {"S": 66, "Se": 34}}, "nominal_atomic_percent": {"As": 29, "Ge": 12, "S": 38.94, "Se": 20.06}, "method": "One small cell of this glass, which a learned potential quenched from the melt. r²SCAN-D3 in the DFT code relaxed the atoms without spin, in a cell whose volume the potential had set, and HSE06 was run on the result. A gap lies between a cell's highest filled and lowest empty levels at Γ. The gap without tail states leaves about four orbitals per hundred atoms out of each band. The formation energy is from the elements' crystals, with no correction. The quench is many orders of magnitude faster than any real melt's, and the glass has no hydrogen or pores, so a deposited film may be denser or lighter. This composition may crystallise or unmix when it is really melted. In tests r²SCAN-D3 lowered the potential's resting cells by 20 to 75 meV/atom, so the potential's structures are approximate.", "check_against_measurements": "None of these values has been checked against measurements.", "atoms_in_the_cell": {"As": 22, "Ge": 9, "S": 30, "Se": 16}, "shows_crystalline_order": false, "formation_energy_ev_per_atom": -0.127, "r2scan_gap_ev": 1.236, "r2scan_gap_without_tail_states_ev": 2.051, "hse06_gap_ev": 1.627, "hse06_gap_without_tail_states_ev": 2.611, "relaxation": {"converged": true, "steps": 41, "energy_change_ev": -3.312, "largest_force_left_ev_per_angstrom": 0.048}, "structure_from_the_learned_potential": {"cubic_cell_side_angstrom": 13.115, "positions_angstrom": {"As": [[8.943, 12.99, 1.309], [13.09, 9.61, 9.708], [5.597, 4.034, 4.645], [9.906, 11.109, 13.041], [2.744, 1.319, 13.1], [11.118, 5.785, 9.429], [3.864, 10.216, 1.839], [5.038, 3.921, 11.125], [11.432, 0.502, 4.895], [9.761, 4.677, 0.891], [9.279, 8.876, 10.312], [1.268, 3.594, 8.686], [10.735, 10.099, 3.621], [7.567, 6.995, 10.291], [12.436, 1.194, 1.099], [11.753, 10.859, 7.104], [0.121, 5.386, 0.255], [1.275, 12.377, 2.707], [3.213, 1.87, 4.802], [8.935, 4.476, 4.252], [4.742, 1.695, 9.912], [3.369, 10.319, 8.58]], "Ge": [[2.338, 6.057, 10.795], [8.23, 8.073, 3.301], [4.93, 7.633, 12.534], [4.357, 11.77, 5.807], [2.701, 7.047, 2.293], [6.588, 9.782, 7.829], [11.554, 3.408, 7.293], [4.761, 8.354, 4.946], [7.025, 1.406, 12.356]], "S": [[5.86, 3.18, 13.084], [1.921, 9.087, 1.784], [5.404, 10.468, 9.606], [4.092, 3.194, 3.173], [4.283, 6.185, 0.982], [0.33, 9.376, 7.48], [2.668, 12.17, 0.902], [12.447, 12.063, 1.548], [4.139, 7.316, 10.458], [7.106, 7.053, 12.482], [0.982, 1.524, 2.645], [6.859, 0.978, 10.179], [6.178, 8.953, 3.303], [4.707, 9.822, 12.906], [3.851, 0.272, 11.425], [8.801, 9.561, 8.213], [0.982, 7.133, 12.2], [3.402, 6.67, 4.401], [0.537, 3.35, 6.545], [3.285, 12.427, 7.657], [1.443, 5.847, 8.739], [10.669, 5.469, 7.224], [12.992, 12.502, 6.124], [3.22, 9.951, 5.187], [7.423, 2.815, 4.021], [4.291, 0.016, 4.033], [9.277, 9.547, 1.87], [2.819, 4.019, 11.633], [0.971, 5.625, 2.336], [11.839, 11.473, 9.286]], "Se": [[0.552, 1.306, 12.138], [11.162, 6.59, 0.578], [6.663, 11.488, 6.195], [6.592, 12.788, 0.814], [9.711, 8.384, 5.05], [7.96, 5.824, 2.409], [8.098, 10.572, 11.59], [10.698, 3.622, 2.827], [1.975, 10.687, 10.525], [5.827, 7.697, 6.953], [4.791, 2.644, 6.465], [9.06, 5.09, 10.442], [12.03, 3.414, 9.694], [9.365, 1.531, 12.723], [10.161, 1.625, 6.627], [9.637, 12.004, 4.624]]}}, "structure_relaxed_by_dft": {"cubic_cell_side_angstrom": 13.115, "positions_angstrom": {"As": [[9.351, 12.806, 0.888], [13.005, 10.852, 10.322], [5.689, 4.93, 4.434], [10.029, 10.606, 12.977], [2.927, 1.446, 12.971], [10.785, 5.414, 9.337], [4.214, 10.038, 2.051], [5.237, 3.852, 10.801], [11.441, 0.18, 4.658], [9.62, 4.469, 0.905], [9.209, 8.539, 10.178], [1.775, 3.476, 8.143], [10.777, 9.946, 3.098], [7.335, 6.857, 10.295], [12.593, 1.421, 0.996], [11.744, 11.619, 7.546], [12.95, 5.315, 0.14], [1.63, 12.948, 2.759], [3.345, 2.237, 4.921], [8.908, 4.82, 4.505], [4.856, 1.635, 9.705], [3.252, 10.213, 8.777]], "Ge": [[2.316, 5.875, 10.668], [8.382, 7.329, 4.58], [4.86, 7.47, 12.666], [4.318, 11.866, 6.094], [2.4, 7.026, 2.283], [6.402, 9.469, 7.792], [11.581, 3.102, 7.276], [4.194, 8.414, 4.96], [7.278, 1.284, 12.072]], "S": [[6.152, 3.117, 12.732], [2.105, 9.154, 1.787], [5.407, 10.204, 9.643], [4.522, 3.309, 3.319], [4.01, 6.045, 1.04], [12.819, 9.746, 8.354], [3.152, 12.682, 1.111], [12.794, 12.352, 1.696], [4.007, 7.298, 10.567], [6.978, 6.725, 12.516], [1.116, 2.036, 2.477], [6.961, 0.901, 9.894], [5.54, 8.567, 3.198], [5.065, 9.643, 0.009], [4.085, 0.313, 11.398], [8.601, 9.035, 8.049], [0.853, 6.914, 12.005], [2.723, 6.797, 4.506], [0.476, 3.241, 6.301], [3.244, 12.368, 7.972], [1.539, 5.733, 8.565], [10.639, 5.118, 7.051], [13.069, 12.179, 5.762], [2.982, 10.286, 5.187], [7.166, 3.839, 5.664], [4.851, 0.516, 4.846], [9.025, 9.646, 1.695], [2.993, 3.84, 11.279], [0.539, 5.842, 2.279], [12.686, 12.835, 9.22]], "Se": [[0.673, 1.263, 12.036], [10.853, 6.46, 0.148], [6.584, 11.209, 6.221], [6.948, 12.772, 0.641], [10.696, 7.824, 4.199], [7.552, 5.393, 2.584], [8.237, 10.342, 11.432], [10.754, 3.738, 2.745], [2.204, 10.601, 10.894], [5.223, 7.571, 6.919], [3.878, 3.627, 6.854], [8.593, 4.793, 10.109], [11.669, 3.176, 9.653], [9.647, 1.344, 12.244], [10.24, 1.294, 6.547], [9.705, 11.601, 4.58]]}}, "run_times": ["a learned potential's quench at 0.5 K/ps in LAMMPS, 4 melts to a run, 4 runs (399 to 401 atoms): 5,094 to 5,862 s each on 4 vCPUs (AMD EPYC).", "a learned potential's quench of 6 small cells in LAMMPS (82 atoms): 214 s on 4 vCPUs (AMD EPYC).", "r²SCAN-D3 relaxation, 6 runs (77 to 83 atoms): 90 to 274 s each on 16 vCPUs (AMD EPYC, Intel Xeon).", "r²SCAN-D3 single point, 6 runs (77 to 83 atoms): 8 to 18 s each on 16 vCPUs (AMD EPYC, Intel Xeon).", "HSE06 single point, 6 runs (77 to 83 atoms): 21 to 28 s each on 16 vCPUs (AMD EPYC)."]}